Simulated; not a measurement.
{"material": "Pm-3m NiAl(110) on I4₁/a CaMoO₄(112)", "family": "metals on semiconductors and insulators", "design": {"substrate": "CaMoO4", "film": "NiAl", "fit": 1}, "method": "One abrupt interface between two stoichiometric slabs in vacuum, at 0 K, with the film strained to the substrate. Indices are on the axes of each space group's standard setting. Each crystal was relaxed beforehand in r²SCAN+rVV10 in VASP. The learned potential PET-MAD ranked its faces and endings, and with D3 chose the arrangement, and but for magnetic metals and some other magnets set the film's thinning and inner displacements and each slab's far face, which DFT holds as they are. r²SCAN+rVV10 in our DFT code (PAW, 480 eV, dipole correction) relaxed up to 6 Å on each side of the interface, and the same atoms of each slab alone, for up to three pairs of endings. The values are those of the pair with the highest work of separation less the cost of its two cuts, which is the potential's less what the bare slabs gain in DFT. Band edges are those of the unstrained bulk crystals in HSE06, plus any spin–orbit shift from r²SCAN in VASP, lined up by the atoms' potentials in each slab's middle, and followed to the interface along any field there.", "check_against_measurements": {"summary": "The barriers were compared with published measurements on 249 pairs, whatever face was measured and with a pair's two barriers related by its measured gap, and were 0.45 eV off for electrons and 0.53 for holes (root mean square), with the largest misses on wide gaps. Their differences between two substrates under one metal beat predicting none, though for electrons only narrowly without the gaps of over 5 eV, but those between two metals on one substrate didn't: they were 0.44 eV off against 0.38, though 70% of those measured at 0.2 eV or more had the right sign. The works were compared with those of 62 pairs, mostly from liquid drops on ceramics or glass and then raised by 28% (the median by which the solid metals' calculated surface energies exceed their liquids' measured surface tensions), and were 0.76 J/m² too high on average, most of all on nitrides, SiC and diamond, and their differences were worse than predicting none (1.04 against 0.54 J/m²). The dipole is unchecked. Where two metals' barriers were calculated to differ by 0.65 eV or more, the measured difference was typically a third of that, so a ranking of metals is the calculation's, and may not hold in real contacts. The 25 electron barriers that were calculated at 0.6 eV or less, with 1.5 eV or more for holes, were 0.5 eV too low on average. About a fifth of the library was added after this comparison: most of its magnets, ordered alloys and semimetals, every crystal of over 24 atoms, and those with Pr, Nd or a noble gas. Eleven electron barriers with those metals, seven of them Cr's, were then 0.77 eV off, or 0.43 without Cr on BN, which was 2.2 eV too low. Three more were stopped unfinished.", "properties": {"electron barrier": {"bar": "missed, with an error in a change of substrate of 0.63 eV, against a bar of 0.40 and 1.31 for predicting no change", "least_change_taken_as_resolved": "0.65 eV"}, "hole barrier": {"bar": "missed, with an error in a change of substrate of 0.80 eV, against a bar of 0.40 and 1.71 for predicting no change", "least_change_taken_as_resolved": "0.8 eV"}}, "failed": {"a barrier's change between two metals on one substrate": "an error of 0.44 eV, against a bar of 0.40 and 0.38 for predicting no change", "work of separation": "an error in a change of 1.04 J/m², against a bar of 0.45 and 0.54 for predicting no change"}}, "known_limit": "Against measurements of liquid metals on crystals with a gap, this method's works of separation did worse than predicting no change. They are those of ideal, clean faces, and can be many times the measured ones, above all on diamond, SiC and nitrides. Our DFT code often warns that a k-mesh, which is shifted off Γ, lacks the crystal's symmetry. For 107 bulk crystals with that warning, the HSE06 gaps were within 0.1 eV of VASP's. Its effect on the slabs is untested.", "warnings": ["Nothing tests how far the two crystals would react in time, or whether this interface could be grown. Other faces, endings or oxygen contents can give very different values."], "caution": "Some of these results are doubtful; see the notes after them.", "substrate": {"formula": "CaMoO4", "space_group": "I4_1/a", "lattice_lengths_A": [5.209, 5.209, 11.305], "face": "(112)", "cells_in_the_ending": 1, "outer_planes_before_relaxing": "O, O₂ at 1.0 Å, Ca₂Mo₂O at 1.7 Å, O at 2.0 Å", "on_the_relaxed_bare_face": "each element's outermost atom lies at a depth of 0.0 Å for O, 1.7 Å for Mo and 1.8 Å for Ca", "hse06_gap_eV": 4.82, "r2scan_rvv10_gap_without_spin_orbit_coupling_eV": 3.75, "spin_orbit_coupling_included": true, "bare_ionisation_energy_eV": 8.45, "bare_electron_affinity_eV": 3.63}, "film": {"formula": "NiAl", "space_group": "Pm-3m", "lattice_lengths_A": [2.857, 2.857, 2.857], "face": "(110)", "cells_in_the_ending": 1, "outer_planes_before_relaxing": "NiAl, NiAl at 2.0 Å", "on_the_relaxed_bare_face": "each element's outermost atom lies at a depth of 0.0 Å for Al and 0.2 Å for Ni", "note": "The lattice lengths are the unstrained crystal's, and the bare levels the strained film's.", "bare_work_function_eV": 4.85}, "fit": "9 cells of NiAl(110) on 2 of CaMoO₄(112), with [1-1-2] along [11-1], in 99.4 Å² and 252 atoms; the film is strained by −0.8% and −3.6% in the plane and +1.5% along its normal", "values": {"electron_barrier_eV": 0.39, "hole_barrier_eV": 4.43, "work_of_separation_J_per_m2": 0.66, "shortest_distance_across_A": 1.86, "interface_dipole_eV": 0.83}, "standard_errors": {"electron_barrier_eV": 0.2, "hole_barrier_eV": 0.2, "interface_dipole_eV": 0.2}, "definitions": {"electron_barrier_eV": "The substrate's conduction edge less the Fermi level.", "hole_barrier_eV": "The Fermi level less the substrate's valence edge.", "work_of_separation_J_per_m2": "The energy to part the interface into two relaxed slabs, with the film still strained.", "shortest_distance_across_A": "The shortest distance between an atom of the substrate and one of the film.", "interface_dipole_eV": "How far joining raises the film's levels against the substrate's, from where a common vacuum level puts them.", "standard_errors": "Rough allowances for tied endings, a field in a slab, charge in r²SCAN's bands or a semimetal's gap on the k-mesh. They aren't statistical, and leave out the method's own error."}, "search": ["the learned potential PET-MAD, with D3's dispersion, relaxed 32 placings, and has a work of separation of 0.84 J/m² for this one", "CaMoO₄ ends, before relaxing and in one cell of its face, in O, O₂ at 1.0 Å, Ca₂Mo₂O at 1.7 Å, O at 2.0 Å", "NiAl ends, before relaxing and in one cell of its face, in NiAl, NiAl at 2.0 Å"], "other_endings": [], "bonding": "shortest distance across 1.86 Å (Al–O, the film's atom first); contacts within 1.17 times their covalent radii and 0.7 Å of both atoms' shortest: Al–O 6.0 per nm² at 1.86–2.03 Å, Ni–O 3.0 per nm² at 2.08–2.22 Å, Ni–Ca 2.0 per nm² at 3.14–3.19 Å, Al–Ca 2.0 per nm² at 3.21–3.24 Å", "structure": {"cell_A": [[6.747, 0.0, 0.0], [0.0, 14.734, 0.0], [0.0, 0.0, 44.8]], "symbols": "O O O O Ca Ca Mo Mo O O O O O O O O Ca Ca Mo Mo O O O O O O O O Ca Ca Mo Mo O O O O O O O O Ca Ca Mo Mo O O O O O O O O Ca Ca Mo Mo O O O O O O O O Ca Ca Mo Mo O O O O O O O O Ca Ca Mo Mo O O O O O O O O Ca Ca Mo Mo O O O O O O O O Ca Ca Mo Mo O O O O O O O O Ca Ca Mo Mo O O O O O O O O Ca Ca Mo Mo O O O O O O O O Ca Ca Mo Mo O O O O Ni Al Ni Al Ni Al Ni Al Ni Al Ni Al Ni Al Ni Al Ni Al Ni Al Ni Al Ni Al Ni Al Ni Al Ni Al Ni Al Ni Al Ni Al Ni Al Ni Al Ni Al Ni Al Ni Al Ni Al Ni Al Ni Al Ni Al Ni Al Ni Al Ni Al Ni Al Ni Al Ni Al Ni Al Ni Al Ni Al Ni Al Ni Al Ni Al Ni Al Ni Al Ni Al Ni Al Ni Al Ni Al Ni Al Ni Al Ni Al Ni Al Ni Al Ni Al Ni Al Ni Al Ni Al", "substrate_atoms": 144, "positions_from_the_learned_potential_A": [[0.28, 5.67, 7.19], [3.98, 5.95, 8.07], [1.81, 0.42, 8.28], [4.41, 1.51, 8.47], [6.72, 1.69, 9.04], [3.58, 3.76, 9.0], [0.09, 5.46, 8.85], [3.43, 0.05, 8.85], [5.88, 3.93, 9.03], [1.69, 5.05, 9.56], [6.15, 6.93, 9.65], [2.09, 2.25, 10.23], [3.43, 7.1, 10.62], [6.05, 2.2, 11.2], [3.88, 4.05, 11.3], [6.46, 5.12, 11.73], [2.08, 5.55, 11.95], [5.43, 14.7, 11.97], [2.09, 1.85, 11.97], [5.47, 3.67, 12.0], [1.09, 0.39, 12.2], [3.68, 1.53, 12.68], [1.45, 3.29, 12.78], [4.1, 5.85, 13.33], [5.43, 3.36, 13.74], [1.35, 5.91, 14.28], [5.85, 0.33, 14.39], [1.7, 1.46, 14.82], [4.09, 1.84, 15.08], [0.71, 3.68, 15.08], [4.09, 5.53, 15.08], [0.71, -0.0, 15.08], [3.1, 4.07, 15.33], [5.69, 5.2, 15.77], [3.45, 6.98, 15.88], [6.11, 2.17, 16.41], [0.7, 7.04, 16.83], [3.36, 2.23, 17.36], [1.12, 4.01, 17.47], [3.71, 5.14, 17.91], [6.1, 5.53, 18.16], [2.72, -0.0, 18.16], [6.1, 1.84, 18.16], [2.72, 3.68, 18.16], [5.11, 0.38, 18.42], [0.96, 1.51, 18.86], [5.47, 3.3, 18.97], [1.38, 5.85, 19.5], [2.71, 3.36, 19.91], [5.43, 5.94, 20.52], [3.16, 0.33, 20.56], [5.73, 1.49, 21.02], [1.36, 1.87, 21.15], [4.72, 3.73, 21.16], [1.38, 5.56, 21.25], [4.76, 0.03, 21.25], [0.39, 4.1, 21.66], [2.98, 5.2, 21.95], [0.82, 7.03, 22.07], [3.4, 2.22, 22.52], [4.74, 7.03, 23.08], [0.68, 2.19, 23.49], [5.14, 4.08, 23.64], [1.03, 5.25, 24.11], [3.35, 5.46, 24.34], [0.07, 0.07, 24.23], [3.46, 1.73, 24.21], [0.06, 3.73, 24.12], [2.45, 0.32, 24.52], [5.06, 1.54, 25.1], [2.76, 3.14, 25.15], [6.74, 3.57, 25.95], [0.28, 13.04, 7.19], [3.98, 13.31, 8.07], [1.81, 7.79, 8.28], [4.41, 8.88, 8.47], [6.72, 9.06, 9.04], [3.58, 11.13, 9.0], [0.09, 12.82, 8.85], [3.43, 7.42, 8.85], [5.88, 11.3, 9.03], [1.69, 12.42, 9.56], [6.15, 14.3, 9.65], [2.09, 9.62, 10.23], [3.43, 14.46, 10.62], [6.05, 9.56, 11.2], [3.88, 11.42, 11.3], [6.46, 12.48, 11.73], [2.08, 12.91, 11.95], [5.43, 7.33, 11.97], [2.09, 9.21, 11.97], [5.47, 11.04, 12.0], [1.09, 7.76, 12.2], [3.68, 8.9, 12.68], [1.45, 10.66, 12.78], [4.1, 13.22, 13.33], [5.43, 10.72, 13.74], [1.35, 13.28, 14.28], [5.85, 7.69, 14.39], [1.7, 8.82, 14.82], [4.09, 9.21, 15.08], [0.71, 11.05, 15.08], [4.09, 12.89, 15.08], [0.71, 7.37, 15.08], [3.1, 11.43, 15.33], [5.69, 12.56, 15.77], [3.45, 14.35, 15.88], [6.11, 9.54, 16.41], [0.7, 14.41, 16.83], [3.36, 9.59, 17.36], [1.12, 11.38, 17.47], [3.71, 12.51, 17.91], [6.1, 12.89, 18.16], [2.72, 7.37, 18.16], [6.1, 9.21, 18.16], [2.72, 11.05, 18.16], [5.11, 7.75, 18.42], [0.96, 8.88, 18.86], [5.47, 10.67, 18.97], [1.38, 13.22, 19.5], [2.71, 10.72, 19.91], [5.42, 13.29, 20.51], [3.17, 7.67, 20.59], [5.73, 8.84, 21.1], [1.37, 9.21, 21.17], [4.72, 11.06, 21.16], [1.38, 12.9, 21.24], [4.76, 7.37, 21.31], [0.41, 11.44, 21.67], [3.0, 12.61, 21.93], [0.78, 14.38, 22.03], [3.39, 9.56, 22.53], [4.73, 14.54, 23.05], [0.86, 9.57, 23.59], [5.19, 11.57, 23.56], [1.03, 12.6, 24.15], [3.39, 12.89, 24.23], [0.13, 7.47, 24.34], [3.5, 9.27, 24.27], [0.07, 11.09, 24.11], [2.62, 7.77, 24.94], [5.17, 9.09, 24.75], [2.89, 10.69, 25.15], [6.63, 10.88, 25.97], [3.91, 2.22, 37.45], [1.66, 1.4, 37.61], [2.79, 0.58, 35.45], [2.79, 3.03, 35.5], [3.91, 2.21, 33.45], [1.66, 1.39, 33.44], [2.78, 0.58, 31.41], [2.79, 3.03, 31.38], [3.92, 2.21, 29.28], [1.66, 1.39, 29.38], [2.81, 0.58, 27.46], [2.81, 3.07, 27.08], [6.16, 0.58, 37.45], [3.91, 14.49, 37.61], [5.03, 13.67, 35.45], [5.03, 1.39, 35.5], [6.16, 0.57, 33.45], [3.91, 14.49, 33.44], [5.04, 13.68, 31.42], [5.03, 1.41, 31.4], [6.13, 0.6, 29.38], [3.92, 14.49, 29.39], [5.04, 13.67, 27.38], [5.05, 1.34, 27.03], [1.66, 3.85, 37.45], [6.16, 3.03, 37.61], [0.54, 2.21, 35.45], [0.54, 4.67, 35.5], [1.66, 3.85, 33.45], [6.16, 3.03, 33.44], [0.54, 2.22, 31.4], [0.54, 4.66, 31.4], [1.67, 3.85, 29.29], [6.17, 3.04, 29.39], [0.56, 2.19, 27.45], [0.56, 4.78, 27.25], [3.91, 7.13, 37.45], [1.66, 6.31, 37.61], [2.79, 5.49, 35.45], [2.79, 7.94, 35.5], [3.91, 7.12, 33.45], [1.66, 6.3, 33.44], [2.78, 5.48, 31.42], [2.78, 7.94, 31.41], [3.88, 7.14, 29.38], [1.65, 6.32, 29.4], [2.79, 5.5, 27.48], [2.72, 7.84, 26.94], [6.16, 5.49, 37.45], [3.91, 4.67, 37.61], [5.03, 3.85, 35.45], [5.03, 6.31, 35.5], [6.16, 5.49, 33.45], [3.91, 4.67, 33.44], [5.04, 3.86, 31.41], [5.03, 6.31, 31.41], [6.16, 5.49, 29.38], [3.91, 4.68, 29.41], [5.0, 3.88, 27.5], [5.01, 6.32, 27.31], [1.66, 8.76, 37.45], [6.16, 7.95, 37.61], [0.54, 7.12, 35.45], [0.54, 9.58, 35.5], [1.66, 8.76, 33.45], [6.16, 7.94, 33.44], [0.52, 7.11, 31.42], [0.54, 9.57, 31.39], [1.67, 8.75, 29.33], [6.13, 7.95, 29.39], [0.5, 7.16, 27.44], [0.52, 9.57, 27.27], [3.91, 12.04, 37.45], [1.66, 11.22, 37.61], [2.79, 10.4, 35.45], [2.79, 12.85, 35.5], [3.91, 12.03, 33.45], [1.66, 11.22, 33.44], [2.79, 10.39, 31.38], [2.79, 12.85, 31.43], [3.94, 12.03, 29.43], [1.69, 11.2, 29.34], [2.85, 10.36, 27.3], [2.83, 12.88, 27.41], [6.16, 10.4, 37.45], [3.91, 9.58, 37.61], [5.03, 8.76, 35.45], [5.03, 11.22, 35.5], [6.16, 10.4, 33.45], [3.91, 9.58, 33.44], [5.03, 8.77, 31.39], [5.05, 11.21, 31.42], [6.17, 10.4, 29.34], [3.9, 9.58, 29.34], [4.98, 8.74, 27.42], [5.08, 11.26, 27.28], [1.66, 13.68, 37.45], [6.16, 12.86, 37.61], [0.54, 12.03, 35.45], [0.54, 14.49, 35.5], [1.66, 13.67, 33.45], [6.16, 12.85, 33.44], [0.55, 12.03, 31.4], [0.53, 14.5, 31.42], [1.66, 13.66, 29.43], [6.16, 12.87, 29.39], [0.59, 12.12, 27.47], [0.55, 14.51, 27.39]], "relaxed_positions_A": [[0.28, 5.67, 7.19], [3.98, 5.95, 8.07], [1.81, 0.42, 8.28], [4.41, 1.51, 8.47], [6.72, 1.69, 9.04], [3.58, 3.76, 9.0], [0.09, 5.46, 8.85], [3.43, 0.05, 8.85], [5.88, 3.93, 9.03], [1.69, 5.05, 9.56], [6.15, 6.93, 9.65], [2.09, 2.25, 10.23], [3.43, 7.1, 10.62], [6.05, 2.2, 11.2], [3.88, 4.05, 11.3], [6.46, 5.12, 11.73], [2.08, 5.55, 11.95], [5.43, 14.7, 11.97], [2.09, 1.85, 11.97], [5.47, 3.67, 12.0], [1.09, 0.39, 12.2], [3.68, 1.53, 12.68], [1.45, 3.29, 12.78], [4.1, 5.85, 13.33], [5.43, 3.36, 13.74], [1.35, 5.91, 14.28], [5.85, 0.33, 14.39], [1.7, 1.46, 14.82], [4.09, 1.84, 15.08], [0.71, 3.68, 15.08], [4.09, 5.53, 15.08], [0.71, 0.0, 15.08], [3.1, 4.07, 15.33], [5.69, 5.2, 15.77], [3.45, 6.98, 15.88], [6.11, 2.17, 16.41], [0.7, 7.04, 16.83], [3.36, 2.23, 17.36], [1.12, 4.01, 17.47], [3.71, 5.14, 17.91], [6.1, 5.53, 18.16], [2.72, 0.0, 18.16], [6.1, 1.84, 18.16], [2.72, 3.68, 18.16], [5.11, 0.38, 18.42], [0.96, 1.51, 18.86], [5.47, 3.3, 18.97], [1.38, 5.85, 19.5], [2.71, 3.36, 19.91], [5.43, 5.94, 20.49], [3.16, 0.36, 20.52], [5.74, 1.48, 20.96], [1.38, 1.85, 21.22], [4.75, 3.72, 21.22], [1.39, 5.56, 21.26], [4.75, 0.04, 21.23], [0.4, 4.09, 21.62], [3.0, 5.23, 21.9], [0.81, 7.04, 22.05], [3.41, 2.23, 22.51], [4.72, 7.02, 23.04], [0.65, 2.15, 23.46], [5.16, 4.12, 23.61], [1.09, 5.26, 24.0], [3.37, 5.44, 24.36], [0.08, -0.0, 24.24], [3.47, 1.7, 24.2], [0.1, 3.75, 24.07], [2.44, 0.3, 24.5], [5.05, 1.47, 25.12], [2.81, 3.1, 25.16], [6.81, 3.63, 25.88], [0.28, 13.04, 7.19], [3.98, 13.31, 8.07], [1.81, 7.79, 8.28], [4.41, 8.88, 8.47], [6.72, 9.06, 9.04], [3.58, 11.13, 9.0], [0.09, 12.82, 8.85], [3.43, 7.42, 8.85], [5.88, 11.3, 9.03], [1.69, 12.42, 9.56], [6.15, 14.3, 9.65], [2.09, 9.62, 10.23], [3.43, 14.46, 10.62], [6.05, 9.56, 11.2], [3.88, 11.42, 11.3], [6.46, 12.48, 11.73], [2.08, 12.91, 11.95], [5.43, 7.33, 11.97], [2.09, 9.21, 11.97], [5.47, 11.04, 12.0], [1.09, 7.76, 12.2], [3.68, 8.9, 12.68], [1.45, 10.66, 12.78], [4.1, 13.22, 13.33], [5.43, 10.72, 13.74], [1.35, 13.28, 14.28], [5.85, 7.69, 14.39], [1.7, 8.82, 14.82], [4.09, 9.21, 15.08], [0.71, 11.05, 15.08], [4.09, 12.89, 15.08], [0.71, 7.37, 15.08], [3.1, 11.43, 15.33], [5.69, 12.56, 15.77], [3.45, 14.35, 15.88], [6.11, 9.54, 16.41], [0.7, 14.41, 16.83], [3.36, 9.59, 17.36], [1.12, 11.38, 17.47], [3.71, 12.51, 17.91], [6.1, 12.89, 18.16], [2.72, 7.37, 18.16], [6.1, 9.21, 18.16], [2.72, 11.05, 18.16], [5.11, 7.75, 18.42], [0.96, 8.88, 18.86], [5.47, 10.67, 18.97], [1.38, 13.22, 19.5], [2.71, 10.72, 19.91], [5.39, 13.3, 20.48], [3.16, 7.68, 20.54], [5.74, 8.82, 21.05], [1.39, 9.22, 21.23], [4.73, 11.07, 21.21], [1.34, 12.89, 21.25], [4.74, 7.37, 21.29], [0.38, 11.4, 21.56], [2.97, 12.61, 21.89], [0.73, 14.37, 22.01], [3.4, 9.54, 22.49], [4.69, 14.56, 23.02], [0.94, 9.58, 23.58], [5.17, 11.65, 23.5], [1.0, 12.52, 24.06], [3.3, 12.87, 24.23], [0.19, 7.48, 24.33], [3.54, 9.27, 24.25], [-0.02, 11.01, 24.13], [2.67, 7.78, 24.94], [5.28, 9.16, 24.56], [2.98, 10.69, 25.15], [6.59, 10.9, 26.0], [3.92, 2.22, 37.51], [1.67, 1.41, 37.67], [2.79, 0.58, 35.51], [2.79, 3.04, 35.56], [3.92, 2.22, 33.51], [1.67, 1.4, 33.5], [2.79, 0.58, 31.46], [2.8, 3.04, 31.42], [3.93, 2.22, 29.29], [1.67, 1.4, 29.43], [2.81, 0.6, 27.5], [2.81, 3.07, 27.08], [6.17, 0.59, 37.51], [3.92, 14.5, 37.67], [5.04, 13.68, 35.51], [5.04, 1.4, 35.56], [6.17, 0.58, 33.51], [3.92, 14.5, 33.5], [5.05, 13.69, 31.48], [5.03, 1.42, 31.44], [6.14, 0.61, 29.4], [3.93, 14.5, 29.44], [5.05, 13.67, 27.46], [5.06, 1.33, 27.03], [1.67, 3.86, 37.51], [6.17, 3.04, 37.67], [0.54, 2.22, 35.51], [0.54, 4.68, 35.56], [1.67, 3.86, 33.51], [6.17, 3.04, 33.5], [0.55, 2.23, 31.45], [0.55, 4.67, 31.43], [1.68, 3.85, 29.29], [6.18, 3.05, 29.43], [0.55, 2.18, 27.49], [0.56, 4.79, 27.26], [3.92, 7.14, 37.51], [1.67, 6.32, 37.67], [2.79, 5.49, 35.51], [2.79, 7.95, 35.56], [3.92, 7.13, 33.51], [1.67, 6.31, 33.5], [2.78, 5.5, 31.46], [2.78, 7.95, 31.44], [3.88, 7.14, 29.38], [1.65, 6.32, 29.42], [2.8, 5.49, 27.5], [2.74, 7.84, 26.94], [6.17, 5.5, 37.51], [3.92, 4.68, 37.67], [5.04, 3.86, 35.51], [5.04, 6.31, 35.56], [6.17, 5.49, 33.51], [3.92, 4.68, 33.5], [5.04, 3.87, 31.45], [5.03, 6.32, 31.45], [6.16, 5.49, 29.38], [3.91, 4.68, 29.45], [5.0, 3.87, 27.54], [5.02, 6.32, 27.3], [1.67, 8.77, 37.51], [6.17, 7.95, 37.67], [0.54, 7.13, 35.51], [0.54, 9.59, 35.56], [1.67, 8.77, 33.51], [6.17, 7.95, 33.5], [0.53, 7.11, 31.47], [0.56, 9.58, 31.43], [1.69, 8.75, 29.31], [6.16, 7.95, 29.43], [0.49, 7.17, 27.45], [0.52, 9.57, 27.29], [3.92, 12.05, 37.51], [1.67, 11.23, 37.67], [2.79, 10.41, 35.51], [2.79, 12.86, 35.56], [3.92, 12.04, 33.51], [1.67, 11.22, 33.5], [2.8, 10.41, 31.43], [2.8, 12.86, 31.48], [3.94, 12.04, 29.46], [1.7, 11.2, 29.38], [2.85, 10.36, 27.32], [2.84, 12.9, 27.44], [6.17, 10.41, 37.51], [3.92, 9.59, 37.67], [5.04, 8.77, 35.51], [5.04, 11.22, 35.56], [6.17, 10.4, 33.51], [3.92, 9.59, 33.5], [5.04, 8.77, 31.43], [5.06, 11.22, 31.46], [6.18, 10.4, 29.36], [3.91, 9.6, 29.39], [4.99, 8.74, 27.49], [5.09, 11.25, 27.31], [1.67, 13.68, 37.51], [6.17, 12.87, 37.67], [0.54, 12.04, 35.51], [0.54, 14.5, 35.56], [1.67, 13.68, 33.51], [6.17, 12.86, 33.5], [0.56, 12.04, 31.44], [0.54, 14.51, 31.46], [1.68, 13.68, 29.47], [6.18, 12.87, 29.43], [0.62, 12.12, 27.49], [0.56, 14.51, 27.4]], "largest_force_eV_per_A": 0.053}, "notes_on_the_results": {"warnings": ["The Fermi level has reached r²SCAN's own conduction band, whose carriers hold it back, so the barriers are less sure. The edges are read just behind the relaxed atoms."]}, "run_times": ["structure search with the learned potential PET-MAD and D3 (252 atoms): 568 s on 16 vCPUs (AMD EPYC).", "r²SCAN+rVV10 potentials and edges of a bulk crystal in our DFT code (12 atoms): 6 s on 16 vCPUs (AMD EPYC).", "HSE06 band edges of a bulk crystal in our DFT code (12 atoms): 10 s on 16 vCPUs (AMD EPYC).", "r²SCAN+rVV10 relaxation of a slab in our DFT code, 3 runs (108 to 252 atoms): 177 to 2,095 s each on 16 vCPUs (AMD EPYC).", "r²SCAN+rVV10 single point of a slab in our DFT code (252 atoms): 416 s on 60 vCPUs (Intel Xeon).", "r²SCAN+rVV10 single point of a slab in our DFT code, 2 runs (108 to 144 atoms): 88 to 200 s each on 16 vCPUs (AMD EPYC)."]}